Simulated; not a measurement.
{"material": "amorphous As₂₆Si₂₀S₅₄", "family": "chalcogenide glasses", "design": {"Ge": 0, "As": 26, "Sb": 0, "Si": 20, "Ga": 0, "chalcogens": {"S": 100}}, "nominal_atomic_percent": {"As": 26, "Si": 20, "S": 54.0}, "method": "One small cell of this glass, which a learned potential quenched from the melt. r²SCAN-D3 in the DFT code relaxed the atoms without spin, in a cell whose volume the potential had set, and HSE06 was run on the result. A gap lies between a cell's highest filled and lowest empty levels at Γ. The gap without tail states leaves about four orbitals per hundred atoms out of each band. The formation energy is from the elements' crystals, with no correction. The quench is many orders of magnitude faster than any real melt's, and the glass has no hydrogen or pores, so a deposited film may be denser or lighter. This composition may crystallise or unmix when it is really melted. In tests r²SCAN-D3 lowered the potential's resting cells by 20 to 75 meV/atom, so the potential's structures are approximate.", "check_against_measurements": "None of these values has been checked against measurements.", "atoms_in_the_cell": {"As": 20, "S": 43, "Si": 16}, "shows_crystalline_order": false, "formation_energy_ev_per_atom": -0.417, "r2scan_gap_ev": 2.03, "r2scan_gap_without_tail_states_ev": 2.533, "hse06_gap_ev": 2.527, "hse06_gap_without_tail_states_ev": 3.076, "relaxation": {"converged": true, "steps": 13, "energy_change_ev": -0.67, "largest_force_left_ev_per_angstrom": 0.056}, "structure_from_the_learned_potential": {"cubic_cell_side_angstrom": 13.333, "positions_angstrom": {"As": [[9.603, 1.794, 11.634], [12.814, 12.085, 2.506], [9.577, 11.579, 1.065], [10.534, 9.628, 2.304], [11.743, 12.492, 0.251], [5.921, 9.644, 12.788], [8.447, 3.86, 10.889], [8.933, 7.978, 1.236], [7.972, 5.085, 13.012], [6.156, 4.142, 2.429], [10.746, 8.692, 8.486], [8.426, 9.334, 12.509], [8.883, 0.662, 9.473], [10.41, 4.997, 9.922], [4.616, 2.223, 1.935], [10.471, 7.06, 11.341], [9.482, 10.64, 4.428], [9.308, 12.802, 3.172], [10.203, 6.048, 0.254], [4.939, 1.817, 4.442]], "S": [[9.205, 5.892, 8.179], [7.916, 3.398, 1.188], [0.295, 4.427, 13.167], [12.254, 4.555, 6.869], [11.382, 7.97, 6.425], [5.731, 11.749, 0.311], [0.541, 0.717, 3.027], [9.065, 10.15, 7.903], [5.278, 0.514, 10.855], [12.242, 10.537, 12.521], [9.922, 5.36, 4.748], [11.245, 11.593, 5.56], [13.064, 4.125, 3.42], [3.974, 7.879, 4.394], [3.057, 1.027, 8.071], [5.837, 2.667, 7.975], [4.295, 11.355, 3.64], [6.014, 12.379, 8.064], [8.289, 7.612, 11.039], [10.858, 0.08, 8.508], [3.635, 3.521, 11.943], [11.223, 2.174, 1.184], [3.395, 3.26, 5.295], [3.797, 6.741, 0.055], [2.267, 9.742, 12.082], [5.698, 5.92, 6.846], [6.817, 9.523, 2.894], [1.765, 6.468, 10.879], [12.247, 10.377, 8.68], [3.376, 7.879, 7.951], [8.38, 12.135, 10.715], [5.489, 10.218, 10.633], [0.459, 7.847, 0.666], [2.753, 3.466, 2.035], [6.716, 3.207, 4.404], [5.244, 5.934, 10.289], [11.008, 1.974, 4.679], [1.372, 11.178, 1.694], [11.763, 2.256, 11.088], [2.769, 4.458, 8.367], [1.167, 1.323, 12.964], [6.055, 9.499, 6.295], [7.069, 13.167, 3.022]], "Si": [[4.79, 7.789, 6.36], [12.714, 2.505, 12.979], [2.053, 7.699, 12.596], [0.678, 9.911, 0.153], [3.801, 2.889, 7.343], [10.734, 11.457, 7.642], [2.062, 3.219, 0.034], [12.339, 2.164, 3.034], [3.585, 5.626, 11.589], [10.68, 5.979, 6.64], [6.318, 12.102, 10.171], [5.237, 9.582, 4.339], [6.022, 11.44, 2.394], [5.069, 0.827, 8.743], [4.252, 5.995, 8.391], [11.566, 4.018, 4.93]]}}, "structure_relaxed_by_dft": {"cubic_cell_side_angstrom": 13.333, "positions_angstrom": {"As": [[9.78, 1.789, 11.567], [12.738, 12.18, 2.428], [9.614, 11.506, 1.083], [10.705, 9.631, 2.257], [11.695, 12.522, 0.136], [6.108, 9.682, 12.807], [8.504, 3.865, 10.99], [9.048, 7.965, 1.306], [8.113, 5.077, 13.146], [6.322, 4.048, 2.462], [10.587, 8.831, 8.709], [8.633, 9.377, 12.567], [8.764, 0.763, 9.45], [10.42, 5.029, 9.981], [4.752, 2.151, 2.05], [10.512, 7.083, 11.392], [9.493, 10.397, 4.377], [9.338, 12.6, 3.263], [10.337, 6.09, 0.313], [5.014, 1.804, 4.554]], "S": [[9.194, 5.848, 8.224], [8.124, 3.349, 1.283], [0.398, 4.332, 13.263], [12.167, 4.349, 6.918], [11.842, 7.847, 7.051], [5.979, 11.806, 0.307], [0.458, 0.786, 3.105], [8.919, 10.045, 7.684], [5.274, 0.466, 10.841], [12.275, 10.487, 12.603], [10.102, 5.734, 4.814], [11.326, 11.233, 5.498], [13.09, 4.181, 3.475], [3.729, 7.903, 4.254], [2.969, 0.995, 8.087], [5.747, 2.662, 7.984], [4.192, 11.416, 3.527], [6.011, 12.422, 8.019], [8.342, 7.651, 11.121], [10.183, 0.206, 7.731], [3.637, 3.509, 11.831], [11.312, 2.119, 1.073], [3.405, 3.246, 5.297], [3.901, 6.687, 0.047], [2.432, 9.784, 12.251], [5.522, 6.014, 6.765], [6.665, 9.463, 2.82], [1.755, 6.518, 10.947], [11.89, 10.689, 8.903], [3.052, 7.85, 7.834], [8.441, 12.195, 10.623], [5.635, 10.177, 10.631], [0.576, 7.841, 0.746], [2.9, 3.454, 1.991], [6.878, 3.098, 4.449], [5.157, 6.034, 10.156], [10.701, 2.204, 4.422], [1.346, 11.261, 1.753], [11.938, 2.197, 11.024], [2.605, 4.458, 8.292], [1.307, 1.228, 12.93], [5.741, 9.525, 6.209], [7.114, 13.054, 3.281]], "Si": [[4.486, 7.811, 6.264], [12.859, 2.411, 12.934], [2.168, 7.718, 12.671], [0.74, 9.923, 0.231], [3.702, 2.872, 7.358], [10.507, 11.443, 7.478], [2.169, 3.146, 0.025], [12.288, 2.269, 2.992], [3.6, 5.621, 11.557], [10.808, 6.003, 6.829], [6.374, 12.099, 10.104], [5.028, 9.586, 4.214], [6.027, 11.456, 2.403], [4.985, 0.814, 8.754], [4.058, 6.024, 8.316], [11.504, 4.119, 4.907]]}}, "run_times": ["a learned potential's quench at 0.5 K/ps in LAMMPS, 4 melts to a run, 4 runs (400 atoms): 6,950 to 7,787 s each on 4 vCPUs (AMD EPYC).", "a learned potential's quench of 6 small cells in LAMMPS (78 atoms): 305 s on 4 vCPUs (AMD EPYC).", "r²SCAN-D3 relaxation, 6 runs (77 to 82 atoms): 52 to 252 s each on 16 vCPUs (AMD EPYC).", "r²SCAN-D3 single point, 6 runs (77 to 82 atoms): 6 to 16 s each on 16 vCPUs (AMD EPYC, Intel Xeon).", "HSE06 single point, 6 runs (77 to 82 atoms): 18 to 36 s each on 16 vCPUs (AMD EPYC)."]}